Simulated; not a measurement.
{"formula": "Ra3OsO7", "space_group": "P4/mbm", "property": "effective masses", "method": {"name": "r²SCAN without spin–orbit coupling or phonons, as the bare bands' conductivity masses, averaged over each edge's carriers at 300 K", "program": "The DFT code and BoltzTraP2 26.3.1", "known_error": "We have no test on the edges of a gap that may lie between d levels, whose masses depend strongly on the functional."}, "notes": ["A carrier's mass is the harmonic mean over directions.", "The distance to the next band is the least at one k-point, among the states within 0.1 eV of the edge.", "Spin–orbit coupling on its heavy atoms can change the masses markedly.", "The remaining notes are on the crystal's structure and ground state.", "Nearly all the compounds of Ra from which the hull is built are copies of like elements' compounds, so a missing competing phase is likelier than usual.", "The ground state's two gaps alone don't show whether spin–orbit coupling has inverted the bands.", "With spin–orbit coupling a gap in r²SCAN is usually too narrow, unless the bands are inverted, so it needn't be nearer the real one than the gap without."], "caution": "Some of these results are doubtful; see the notes after them.", "structure": {"cell": {"a": 7.988, "c": 5.851}, "sites": [["Ra", "2a", 0, 0, 0], ["Ra", "4h", 0.1851, 0.6851, 0.5], ["Os", "2d", 0, 0.5, 0], ["O", "2b", 0, 0, 0.5], ["O", "4g", 0.1637, 0.6637, 0], ["O", "8k", 0.3855, 0.8855, 0.226]], "relaxed_in": "r²SCAN", "starting_structure": "a guess, made by putting other elements into another crystal's structure, with its cell estimated from like compounds, by learned potentials and a fit to DFT's volumes"}, "values": {"electron_mass_mₑ": 1.8, "electron_masses_by_direction_mₑ": {"in the ab plane": 1.5, "along c": 2.9}, "electron_density_of_states_mass_mₑ": 1.7, "effective_density_of_conduction_states_at_300_K_per_cm3": 5.5e+19, "conduction_bottom_at": "Z", "distance_to_the_next_conduction_band_eV": 0.07, "hole_mass_mₑ": 1.4, "hole_masses_by_direction_mₑ": {"in the ab plane": 1.1, "along c": 2.9}, "hole_density_of_states_mass_mₑ": 5.2, "effective_density_of_valence_states_at_300_K_per_cm3": 3e+20, "valence_top_at": "Γ", "distance_to_the_next_valence_band_eV": 0.0}, "ground_state": {"method": "r²SCAN", "program": "dft", "energy_above_hull_meV_per_atom": 9, "magnetic_order": "none"}, "notes_on_the_results": {"notes": ["Two bands meet at the valence top, to within 5 meV.", "The gap of these bands, 0.32 eV, is well under HSE06's, 0.95, but HSE06 can overstate the gaps of such compounds, so either may be the nearer.", "The remaining notes are on the crystal's structure and ground state.", "In r²SCAN, a gap as narrow as this crystal's is often half the real one, or less."]}, "run_times": {"this_property": ["r²SCAN single point with band energies, 6 runs (22 atoms, 72 k-points): from 24 s (bands at 26 k-points) to 1.9 min (bands at 320 k-points) on 16 vCPUs, summing to 7.7 min.", "r²SCAN single point with band energies (22 atoms, 72 k-points, bands at 1 k-point): 48 s on 4 vCPUs (Intel Xeon).", "BoltzTraP2, band interpolation and Boltzmann transport (22 atoms, 10 bands, 639 irreducible k-points): 19 s on 4 vCPUs (AMD EPYC).", "Together these used 2.1 vCPU-hours."]}}